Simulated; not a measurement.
{"series": "The cleavage of fcc Al on (1 1 1), with H between sites", "what_changes": "the coverage", "about": "These values are gathered from the members' own records, and the series may have further members that aren't given here. A pair of members is compared in the methods that have both. The methods disagree on it if two put it in opposite orders, each by more than any stated margin, and it's otherwise too close to tell if one is within that margin. Signs are counted likewise. A percentage is null where the mean size is within the margin. Agreement between methods doesn't show that they're right.", "quantities": [{"quantity": "the change in the relaxed work of separation, in eV for each guest", "methods_and_checks": ["The work of separation is the energy to part the crystal at a cut, per unit area, and so is the sum of the two new faces' energies. The rigid one moves the two sides apart with no atom relaxed, and the traction is its slope with the opening. The relaxed work's change for each guest is the guest's energy on the new face less that in the crystal, which is the segregation energy in Rice and Wang's theory of embrittlement. A negative one weakens the crystal. The number of guests is fixed, as in a fast fracture, and every cell is neutral. r²SCAN relaxed a member in VASP 6.6.1 (a patched build), and any other functional is a single point on its structures, strained to its own lattice but for HSE06 and r²SCAN+rVV10. On the cases calculated so far, the main method passed its check against published measurements, most of them taken from abstracts or at second hand: against hydrogen's measured heats of adsorption on metals, less those of solution, the sign was right in 16 of 16. The size was off by 27% (0.19 eV) at the median of 16, and typically 1.3 times the measured one, and the order was right in 96% of the pairs whose measurements differ by over 30%."], "members": [{"member": "1.61 per nm²", "r2SCAN": -0.6, "PBEsol": -0.48, "RPBE": -0.51, "r2SCAN+rVV10": -0.58}, {"member": "3.63 per nm²", "r2SCAN": -0.63, "PBEsol": -0.52, "RPBE": -0.55, "r2SCAN+rVV10": -0.62}, {"member": "4.84 per nm²", "r2SCAN": -0.6, "PBEsol": -0.5, "RPBE": -0.52, "r2SCAN+rVV10": -0.59}, {"member": "7.26 per nm²", "r2SCAN": -0.62, "PBEsol": -0.51, "RPBE": -0.54, "r2SCAN+rVV10": -0.61}, {"member": "14.52 per nm²", "r2SCAN": -0.25, "PBEsol": -0.31, "RPBE": -0.22, "r2SCAN+rVV10": -0.27}, {"member": "29.04 per nm²", "note": "The parted crystal is nearly as low as the guests' form in the crystal, or lower. So that form is probably only metastable, and a crack with the guests on its faces, which wasn't searched, may lie lower. The guest has left the face and is nearly free. The forces there are under the relaxation's tolerance, so its height means little. ", "r2SCAN": -0.51, "PBEsol": -0.45, "RPBE": -0.61, "r2SCAN+rVV10": -0.51}], "agreement": {"margin": 0.03, "all methods": {"on_each_member's_sign": {"agree": 6, "disagree": 0}, "on_each_pair's_order": {"agree": 5, "disagree": 4, "too_close_to_tell": 6}}, "PBEsol against r2SCAN": {"on_each_member's_sign": {"agree": 6, "disagree": 0}, "on_each_pair's_order": {"agree": 8, "disagree": 0, "too_close_to_tell": 7}, "mean_difference": 0.0733, "mean_absolute_difference_as_percent_of_the_mean_size": 17.4, "mean_absolute_difference_in_changes_between_members_as_percent_of_their_mean_size": 47.5}, "RPBE against r2SCAN": {"on_each_member's_sign": {"agree": 6, "disagree": 0}, "on_each_pair's_order": {"agree": 5, "disagree": 4, "too_close_to_tell": 6}, "mean_difference": 0.0433, "mean_absolute_difference_as_percent_of_the_mean_size": 14.3, "mean_absolute_difference_in_changes_between_members_as_percent_of_their_mean_size": 49.3}, "r2SCAN+rVV10 against r2SCAN": {"on_each_member's_sign": {"agree": 6, "disagree": 0}, "on_each_pair's_order": {"agree": 9, "disagree": 0, "too_close_to_tell": 6}, "mean_difference": 0.005, "mean_absolute_difference_as_percent_of_the_mean_size": 2.2, "mean_absolute_difference_in_changes_between_members_as_percent_of_their_mean_size": 10.3}}}, {"quantity": "the change in the peak of the rigid traction, in per cent"}]}